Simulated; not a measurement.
{"formula": "Ti3VRh2", "space_group": "Cmmm", "property": "orbital make-up of the electronic states", "method": {"name": "r²SCAN, with Löwdin's projections of the states", "program": "our DFT code", "known_error": "In our tests on 61 crystals, our DFT code and VASP agreed within 0.05 eV on a centre and 1 point on a share nine times in ten, but another choice of orbitals often changes a share by 10 to 60% of itself, and typically moves a centre by 0.1 eV, or by 0.3 for an early metal's d and 0.7 for a metal's p."}, "notes": ["Our DFT code projects the states on free atoms' orbitals, made orthogonal by Löwdin's method, and our own script averages over energy, so counts and shares are approximate.", "A shell's centre is the mean energy of the middle 80% of its filled states, over all its element's atoms, and its marks are the means around their 10% and 90% points. Its count includes its share of the bonds, so a formally empty shell has one too.", "Energies are from the Fermi level, and states are counted down to −12 eV, or −17 for Ti 3d and V 3d. A shell may have gaps between its marks, so its centre is a mean and needn't be a level. Weight in a distant band can pull a mark far out, and the centre too.", "Densities of states are of both spins, and are converged to about 5%, except beside narrow peaks and in dips. Those at the Fermi level are averaged over about 0.1 eV, so beside a steep edge they take in its tail.", "The rest of the states lies in shells that aren't named, such as most elements' outer s, or in no orbital, as between the atoms. Most metals' empty p shells aren't projected on, so their neighbours' counts and shares take in part of that weight.", "The remaining notes are on the crystal's structure and ground state.", "A non-collinear magnetic order, of which none was calculated, may be lower.", "r²SCAN can give a metal moments that are too large, or that the real one lacks, and can choose the wrong order."], "caution": "The crystal's structure or ground state is in some doubt; see the notes after the results.", "structure": {"cell": {"a": 4.399, "b": 13.145, "c": 3.049}, "sites": [["Ti", "2a", 0, 0, 0], ["Ti", "4i", 0, 0.3355, 0], ["V", "2c", 0.5, 0, 0.5], ["Rh", "4j", 0, 0.1676, 0.5]], "relaxed_in": "r²SCAN", "starting_structure": "a guess, made by putting other elements into another crystal's structure, and relaxing or resizing it with learned potentials"}, "values": {"filled_shells": {"Ti 3d": {"electrons_per_atom": 2.8, "centre_eV": -2.16, "lower_mark_eV": -4.5, "upper_mark_eV": -0.4}, "V 3d": {"electrons_per_atom": 4.1, "centre_eV": -1.28, "lower_mark_eV": -3.1, "upper_mark_eV": -0.3}, "Rh 4d": {"electrons_per_atom": 8.3, "centre_eV": -3.58, "lower_mark_eV": -4.7, "upper_mark_eV": -2.2}}, "states_at_the_fermi_level_per_eV_per_atom": 0.5, "mean_states_per_eV_per_atom_in_ranges_from_the_fermi_level": {"−1.5 to 0 eV": 0.9, "−0.3 to 0 eV": 0.76, "0 to 0.3 eV": 0.61, "0 to 1.5 eV": 1.3}, "shares_at_the_fermi_level_percent": {"Ti 3d": 44, "V 3d": 24, "Rh 4d": 17, "the rest": 15}, "states_at_the_fermi_level_per_eV_per_atom_of_its_element": {"Ti 3d": 0.44, "V 3d": 0.72, "Rh 4d": 0.26}}, "ground_state": {"method": "r²SCAN", "program": "our DFT code", "energy_above_hull_meV_per_atom": 2, "magnetic_order": "antiferromagnetic"}, "notes_on_the_results": {"notes": ["Within 1.5 eV of the Fermi level the density of states, per eV and atom and averaged over about 0.1 eV, is highest (1.66) at +1.15 eV. Within 1.5 eV of the Fermi level it is lowest (0.48) at +0.05 eV.", "The remaining notes are on the crystal's structure and ground state.", "In its magnetic order, a distortion shifts atoms by up to 0.02 Å, which is averaged out in the structure that is given."]}, "run_times": {"this_property": ["Our DFT code, r²SCAN single point with density of states (24 atoms, 9×9×9 k-mesh, 16×16×16 k-mesh for the density of states, spin-polarised): 11 min on 16 vCPUs (AMD EPYC)."]}}